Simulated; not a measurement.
{"formula": "Ti4W2Ge5", "space_group": "Ibam", "property": "orbital make-up of the electronic states", "method": {"name": "r²SCAN, with Löwdin's projections of the states", "program": "our DFT code", "known_error": "In our tests on 61 crystals, our DFT code and VASP agreed within 0.05 eV on a centre and 1 point on a share nine times in ten, but another choice of orbitals often changes a share by 10 to 60% of itself, and typically moves a centre by 0.1 eV, or by 0.3 for an early metal's d and 0.7 for a metal's p."}, "notes": ["Our DFT code projects the states on free atoms' orbitals, made orthogonal by Löwdin's method, and our own script averages over energy, so counts and shares are approximate.", "A shell's centre is the mean energy of the middle 80% of its filled states, over all its element's atoms, and its marks are the means around their 10% and 90% points. Its count includes its share of the bonds, so a formally empty shell has one too.", "Energies are from the Fermi level, and states are counted down to −17 eV. A shell may have gaps between its marks, so its centre is a mean and needn't be a level. Weight in a distant band can pull a mark far out, and the centre too.", "Densities of states are of both spins, and are converged to about 5%, except beside narrow peaks and in dips. Those at the Fermi level are averaged over about 0.1 eV, so beside a steep edge they take in its tail.", "The rest of the states lies in shells that aren't named, such as most elements' outer s, or in no orbital, as between the atoms. Most metals' empty p shells aren't projected on, so their neighbours' counts and shares take in part of that weight.", "These states are calculated without spin–orbit coupling, which would split W 5d."], "values": {"filled_shells": {"Ti 3d": {"electrons_per_atom": 3.0, "centre_eV": -2.01, "lower_mark_eV": -5.6, "upper_mark_eV": -0.3}, "W 5d": {"electrons_per_atom": 5.2, "centre_eV": -3.3, "lower_mark_eV": -6.9, "upper_mark_eV": -0.9}, "Ge 4s": {"electrons_per_atom": 1.3, "centre_eV": -9.62, "lower_mark_eV": -11.6, "upper_mark_eV": -5.3}, "Ge 4p": {"electrons_per_atom": 3.0, "centre_eV": -3.91, "lower_mark_eV": -7.4, "upper_mark_eV": -1.8}}, "states_at_the_fermi_level_per_eV_per_atom": 0.49, "mean_states_per_eV_per_atom_in_ranges_from_the_fermi_level": {"−1.5 to 0 eV": 0.46, "−0.3 to 0 eV": 0.47, "0 to 0.3 eV": 0.59, "0 to 1.5 eV": 0.84}, "shares_at_the_fermi_level_percent": {"Ti 3d": 69, "W 5d": 19, "Ge 4p": 7, "Ge 4s": 1, "the rest": 4}, "states_at_the_fermi_level_per_eV_per_atom_of_its_element": {"Ti 3d": 0.92, "W 5d": 0.51, "Ge 4s": 0.01, "Ge 4p": 0.078}}, "structure": {"cell": {"a": 7.879, "b": 16.816, "c": 5.207}, "sites": [["Ti", "8j", 0.1094, 0.1443, 0], ["Ti", "8j", 0.242, 0.4346, 0], ["W", "8g", 0, 0.3099, 0.25], ["Ge", "4a", 0, 0, 0.25], ["Ge", "8j", 0.0993, 0.5657, 0], ["Ge", "8j", 0.1992, 0.7886, 0]], "relaxed_in": "r²SCAN", "starting_structure": "a guess, made by putting other elements into another crystal's structure, and relaxing or resizing it with learned potentials"}, "ground_state": {"method": "r²SCAN", "program": "our DFT code", "energy_above_hull_meV_per_atom": 52, "magnetic_order": "none"}, "notes_on_the_results": {"notes": ["Within 1.5 eV of the Fermi level the density of states, per eV and atom and averaged over about 0.1 eV, is highest (1.12) at +1.25 eV. Within 1.5 eV of the Fermi level it is lowest (0.33) at −1.25 eV."]}, "run_times": {"this_property": ["Our DFT code, r²SCAN single point with density of states (22 atoms, 7×7×7 k-mesh, 13×13×13 k-mesh for the density of states): 4.2 min on 16 vCPUs (Intel Xeon)."]}}